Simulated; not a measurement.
{"formula": "TiPd4Pt", "space_group": "Cmmm", "property": "Bader charges", "method": {"name": "r²SCAN, with Bader's analysis of the density", "program": "our DFT code", "known_error": "In our tests on over 100 crystals, our DFT code's and VASP's mean charges of an element differed by 0.01 e in the median, and by about 0.3 e at most, in perchlorates, where our DFT code's match a calculation with all the electrons."}, "notes": ["A Bader charge is not an oxidation state: in a salt it's usually smaller, and in an alloy it also counts how the atoms share the space.", "Our own script averages the atoms' charges, and gives any maximum of the density on a bond between two like atoms of a non-metal or metalloid to those atoms.", "Electrons between the atoms, as in an electride, count as an atom's unless the density has a maximum there.", "The values leave out spin–orbit coupling."], "structure": {"cell": {"a": 3.895, "b": 11.593, "c": 3.962}, "sites": [["Ti", "2a", 0, 0, 0], ["Pd", "4i", 0, 0.3389, 0], ["Pd", "4j", 0, 0.1649, 0.5], ["Pt", "2c", 0.5, 0, 0.5]], "relaxed_in": "r²SCAN", "starting_structure": "a guess, made by putting other elements into another crystal's structure, and relaxing or resizing it with learned potentials"}, "values": {"mean_charges_e": {"Ti": 1.65, "Pd": -0.24, "Pt": -0.69}, "mean_basin_volumes_Å3": {"Ti": 9.2, "Pd": 15.6, "Pt": 17.9}}, "ground_state": {"method": "r²SCAN", "program": "our DFT code", "energy_above_hull_meV_per_atom": 2, "magnetic_order": "none"}, "run_times": {"this_property": ["Our DFT code, r²SCAN single point with Bader charges (6 atoms, 972 k-points): 28 s on 4 vCPUs (AMD EPYC)."]}}